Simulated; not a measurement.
{"formula": "Ba8Al3", "space_group": "P-1", "property": "Bader charges", "method": {"name": "r²SCAN, with Bader's analysis of the density", "program": "our DFT code", "known_error": "In our tests on over 100 crystals, our DFT code's and VASP's mean charges of an element differed by 0.01 e in the median, and by about 0.3 e at most, in perchlorates, where our DFT code's match a calculation with all the electrons."}, "notes": ["Sites are numbered by element in the order of the structure's list, and are given only where an element's atoms differ by 0.05 e or more.", "A Bader charge is not an oxidation state: in a salt it's usually smaller, and in an alloy it also counts how the atoms share the space.", "Our own script averages the atoms' charges, and gives any maximum of the density on a bond between two like atoms of a non-metal or metalloid to those atoms.", "Electrons between the atoms, as in an electride, count as an atom's unless the density has a maximum there."], "caution": "The crystal's structure or ground state is in some doubt; see the notes after the results.", "structure": {"cell": {"a": 10.603, "b": 10.625, "c": 10.692, "alpha": 98.96, "beta": 100.54, "gamma": 120.03}, "sites": [["Ba", "2i", 0.0348, 0.4368, 0.3349], ["Ba", "2i", 0.0776, 0.7309, 0.1042], ["Ba", "2i", 0.1182, 0.0967, 0.3515], ["Ba", "2i", 0.2297, 0.3564, 0.699], ["Ba", "2i", 0.2982, 0.0043, 0.8904], ["Ba", "2i", 0.3293, 0.3777, 0.1112], ["Ba", "2i", 0.4562, 0.7883, 0.7008], ["Ba", "2i", 0.4642, 0.7968, 0.3491], ["Al", "1a", 0, 0, 0], ["Al", "1h", 0.5, 0.5, 0.5], ["Al", "2i", 0.1735, 0.8327, 0.4969], ["Al", "2i", 0.3232, 0.6612, 0.9707]], "relaxed_in": "r²SCAN", "starting_structure": "a guess, made by putting other elements into another crystal's structure, and relaxing or resizing it with learned potentials"}, "values": {"mean_charges_e": {"Ba": 0.84, "Al": -2.25}, "charges_of_unlike_sites_e": {"Ba1": 0.81, "Ba2": 0.88, "Ba3": 0.9, "Ba4": 0.73, "Ba5": 0.89, "Ba6": 0.88, "Ba7": 0.77, "Ba8": 0.88, "Al1": -2.4, "Al2": -2.23, "Al3": -2.2, "Al4": -2.24}, "mean_basin_volumes_Å3": {"Ba": 38.1, "Al": 61.8}}, "ground_state": {"method": "r²SCAN", "program": "our DFT code", "energy_above_hull_meV_per_atom": 31, "magnetic_order": "ferromagnetic", "kind_of_order_is_decided_in_this_method": false}, "notes_on_the_results": {"notes": ["The remaining notes are on the crystal's structure and ground state.", "The magnetic order is undecided, since the lowest states are too close to rank with confidence. DFT often gives a metal weak moments that the real one lacks, so this one's may not be real."]}, "run_times": {"this_property": ["Our DFT code, r²SCAN single point with Bader charges, 2 runs (22 atoms, 120 k-points, spin-polarised): 3.9 to 15 min each on 16 vCPUs (AMD EPYC)."]}}